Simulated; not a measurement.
{"series": "Adsorption of the β-diketones on amorphous HfO₂ with 6.7 OH per nm²", "what_changes": "the end groups", "about": "These values are gathered from the members' own records, and the series may have further members that aren't given here. A pair of members is compared in the methods that have both. The methods disagree on it if two put it in opposite orders, each by more than any stated margin, and it's otherwise too close to tell if one is within that margin. Signs are counted likewise. A percentage is null where the mean size is within the margin. Agreement between methods doesn't show that they're right.", "quantities": [{"quantity": "adsorption energy, in eV", "methods_and_checks": ["Plane-wave PAW DFT, with one adsorbate in a periodic slab's cell. A learned potential proposed the poses, r²SCAN+rVV10 relaxed the best, and the other functionals took its lowest structure, which they relaxed again on metals and left as it was elsewhere, so another form may be lower in them. Each value is for the lowest structure found in which the adsorbate stays whole, counted from the clean slab and the free adsorbate, and is negative for binding. A member that reacted in every start, or in effect in its lowest structure, is missing. Reactions weren't searched for and no barrier was calculated, so a member with no remark on a lower product may be only metastable too. Members can also differ in their cell, as each one's coverage shows, and unlike surfaces in their slab's thickness and in how fully they're ended."], "members": [{"member": "Hacac", "note": "0.8 per nm²; O bonded to the surface's Hf at 2.37 Å, reaching below the outermost atoms; its class is unchecked against measurements", "r²SCAN+rVV10": -1.41, "rev-vdW-DF2": -1.16, "RPBE-D3": -1.2, "HSE06-D3": -1.46, "ωB97M-V": -1.53}, {"member": "Htfac", "note": "0.8 per nm²; O bonded to the surface's Hf at 2.25 Å, hydrogen-bonded, reaching below the outermost atoms; the search also met a lower product of a reaction, at -2.04 eV in r²SCAN+rVV10; its class is unchecked against measurements", "r²SCAN+rVV10": -1.33, "rev-vdW-DF2": -1.03, "RPBE-D3": -1.03, "HSE06-D3": -1.32, "ωB97M-V": -1.41}, {"member": "Hhfac", "note": "0.8 per nm²; O bonded to the surface's Hf at 2.17 Å, with 1 Hf–O and 1 O–H bonds of the slab opened, reaching below the outermost atoms; the search also met a lower product of a reaction, at -1.82 eV in r²SCAN+rVV10; its class is unchecked against measurements", "r²SCAN+rVV10": -1.44, "rev-vdW-DF2": -0.91, "RPBE-D3": -0.44, "HSE06-D3": -1.21, "ωB97M-V": -1.63}, {"member": "Hthd", "note": "0.4 per nm²; O bonded to the surface's Hf at 2.19 Å, hydrogen-bonded, reaching below the outermost atoms; its class is unchecked against measurements", "r²SCAN+rVV10": -1.68, "rev-vdW-DF2": -1.32, "RPBE-D3": -1.25, "HSE06-D3": -1.77, "ωB97M-V": -1.77}], "agreement": {"margin": 0.05, "all methods": {"on_each_member's_sign": {"agree": 4, "disagree": 0}, "on_each_pair's_order": {"agree": 3, "disagree": 2, "too_close_to_tell": 1}}, "rev-vdW-DF2 against r²SCAN+rVV10": {"on_each_member's_sign": {"agree": 4, "disagree": 0}, "on_each_pair's_order": {"agree": 4, "disagree": 1, "too_close_to_tell": 1}, "mean_difference": 0.36, "mean_absolute_difference_as_percent_of_the_mean_size": 24.6, "mean_absolute_difference_in_changes_between_members_as_percent_of_their_mean_size": 83.3}, "RPBE-D3 against r²SCAN+rVV10": {"on_each_member's_sign": {"agree": 4, "disagree": 0}, "on_each_pair's_order": {"agree": 3, "disagree": 1, "too_close_to_tell": 2}, "mean_difference": 0.485, "mean_absolute_difference_as_percent_of_the_mean_size": 33.1, "mean_absolute_difference_in_changes_between_members_as_percent_of_their_mean_size": 231.5}, "HSE06-D3 against r²SCAN+rVV10": {"on_each_member's_sign": {"agree": 4, "disagree": 0}, "on_each_pair's_order": {"agree": 4, "disagree": 1, "too_close_to_tell": 1}, "mean_difference": 0.025, "mean_absolute_difference_as_percent_of_the_mean_size": 6.5, "mean_absolute_difference_in_changes_between_members_as_percent_of_their_mean_size": 94.4}, "ωB97M-V against r²SCAN+rVV10": {"on_each_member's_sign": {"agree": 4, "disagree": 0}, "on_each_pair's_order": {"agree": 5, "disagree": 0, "too_close_to_tell": 1}, "mean_difference": -0.12, "mean_absolute_difference_as_percent_of_the_mean_size": 8.2, "mean_absolute_difference_in_changes_between_members_as_percent_of_their_mean_size": 33.3}}}]}